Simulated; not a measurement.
{"formula": "La2YTaO7", "space_group": "Cmcm", "property": "infrared spectrum", "method": {"name": "r²SCAN, from the harmonic vibrations at Γ and the Born charges", "program": "dft", "known_error": "In our tests of r²SCAN on 200 measured infrared and Raman lines of 41 crystals, half of the frequencies were within 1.6% and nine in ten within 7%, soft ones worst, but no intensity was compared with a measurement."}, "notes": ["By symmetry, the optical modes are 8Ag + 8B1g + 4B2g + 7B3g, seen in Raman spectra alone; 10B1u + 11B2u + 9B3u, seen in infrared spectra alone; and 6Au, seen in neither.", "Only a few kinds of bond are examined in naming a mode's motion, so it may also stretch others.", "The lines are at their harmonic, transverse frequencies, and a negative one is imaginary. Stability away from Γ wasn't calculated. Intensities are areas, averaged over directions and for a mole of the formula as it's written. A relative one has the largest as 100, and is null where symmetry forbids the line. Brackets give the direction of the field that is absorbed. Only the main shares of the kinetic energy are given.", "The values leave out spin–orbit coupling.", "The remaining notes are on the crystal's structure and ground state.", "In a wide-gap oxide of Ti, V, Nb, Ta, Mo or W, the gap in r²SCAN is typically 0 to 15% below the measured edge of absorption, by our tests."], "caution": "Some of these results are doubtful; see the notes after them.", "structure": {"cell": {"a": 7.59, "b": 11.022, "c": 7.685}, "sites": [["La", "8g", 0.2345, 0.2666, 0.25], ["Y", "4a", 0, 0, 0], ["Ta", "4b", 0, 0.5, 0], ["O", "4c", 0, 0.1272, 0.25], ["O", "4c", 0, 0.4479, 0.25], ["O", "4c", 0, 0.88, 0.25], ["O", "16h", 0.1932, 0.3803, 0.5274]], "relaxed_in": "r²SCAN", "starting_structure": "a guess, made by putting other elements into another crystal's structure, and relaxing or resizing it with learned potentials"}, "values": {"infrared_active_lines": 30, "strongest_line_cm-1": null, "as_calculated_for_the_unstable_structure": {"strongest_line_cm-1": 217, "its_intensity_km_per_mol": 1558, "total_intensity_km_per_mol": 13135, "highest_polar_longitudinal_frequency_cm-1": 690, "lines": [{"frequency_cm-1": -119, "symmetry": "Au", "relative_intensity": null, "raman_active": false, "kinetic_energy": "Y 73%, O 24%"}, {"frequency_cm-1": -115, "symmetry": "B3u (∥ a)", "relative_intensity": 61, "raman_active": false, "kinetic_energy": "Y 67%, O 31%"}, {"frequency_cm-1": 58, "symmetry": "B2g", "relative_intensity": null, "raman_active": true, "kinetic_energy": "O 93%"}, {"frequency_cm-1": 68, "symmetry": "B2u (∥ b)", "relative_intensity": 0, "raman_active": false, "kinetic_energy": "Y 42%, Ta 22%, O 18%"}, {"frequency_cm-1": 68, "symmetry": "B1g", "relative_intensity": null, "raman_active": true, "kinetic_energy": "La 60%, O 40%"}, {"frequency_cm-1": 69, "symmetry": "B1u (∥ c)", "relative_intensity": 2, "raman_active": false, "kinetic_energy": "Y 70%"}, {"frequency_cm-1": 86, "symmetry": "B3u (∥ a)", "relative_intensity": 13, "raman_active": false, "kinetic_energy": "La 79%"}, {"frequency_cm-1": 87, "symmetry": "Au", "relative_intensity": null, "raman_active": false, "kinetic_energy": "La 78%"}, {"frequency_cm-1": 87, "symmetry": "B1u (∥ c)", "relative_intensity": 2, "raman_active": false, "kinetic_energy": "Ta 55%, O 24%"}, {"frequency_cm-1": 103, "symmetry": "B1u (∥ c)", "relative_intensity": 17, "raman_active": false, "kinetic_energy": "O 48%, Ta 22%, Y 17%"}, {"frequency_cm-1": 103, "symmetry": "B1g", "relative_intensity": null, "raman_active": true, "kinetic_energy": "La 67%, O 33%"}, {"frequency_cm-1": 124, "symmetry": "Au", "relative_intensity": null, "raman_active": false, "kinetic_energy": "Ta 64%, O 18%"}, {"frequency_cm-1": 128, "symmetry": "Ag", "relative_intensity": null, "raman_active": true, "kinetic_energy": "La 96%"}, {"frequency_cm-1": 133, "symmetry": "B3u (∥ a)", "relative_intensity": 8, "raman_active": false, "kinetic_energy": "La 55%, Ta 30%"}, {"frequency_cm-1": 136, "symmetry": "B1g", "relative_intensity": null, "raman_active": true, "kinetic_energy": "La 68%, O 32%"}, {"frequency_cm-1": 141, "symmetry": "B2u (∥ b)", "relative_intensity": 24, "raman_active": false, "kinetic_energy": "O 59%, La 28%"}, {"frequency_cm-1": 149, "symmetry": "B1u (∥ c)", "relative_intensity": 2, "raman_active": false, "kinetic_energy": "Y 68%, La 21%"}, {"frequency_cm-1": 169, "symmetry": "Ag", "relative_intensity": null, "raman_active": true, "kinetic_energy": "La 81%, O 19%"}, {"frequency_cm-1": 171, "symmetry": "B1u (∥ c)", "relative_intensity": 21, "raman_active": false, "kinetic_energy": "Ta 65%, O 24%"}, {"frequency_cm-1": 179, "symmetry": "B2u (∥ b)", "relative_intensity": 31, "raman_active": false, "kinetic_energy": "La 34%, O 33%, Y 18%"}, {"frequency_cm-1": 185, "symmetry": "B2g", "relative_intensity": null, "raman_active": true, "kinetic_energy": "La 93%"}, {"frequency_cm-1": 193, "symmetry": "B2u (∥ b)", "relative_intensity": 0, "raman_active": false, "kinetic_energy": "Y 54%, La 18%, O 18%"}, {"frequency_cm-1": 193, "symmetry": "B3g", "relative_intensity": null, "raman_active": true, "kinetic_energy": "La 95%"}, {"frequency_cm-1": 215, "symmetry": "B2u (∥ b)", "relative_intensity": 5, "raman_active": false, "kinetic_energy": "Ta 74%, O 15%"}, {"frequency_cm-1": 217, "symmetry": "B1u (∥ c)", "relative_intensity": 100, "raman_active": false, "kinetic_energy": "O 82%"}, {"frequency_cm-1": 233, "symmetry": "B1g", "relative_intensity": null, "raman_active": true, "kinetic_energy": "O 98%"}, {"frequency_cm-1": 250, "symmetry": "B2u (∥ b)", "relative_intensity": 22, "raman_active": false, "kinetic_energy": "O 61%, Y 36%"}, {"frequency_cm-1": 252, "symmetry": "Ag", "relative_intensity": null, "raman_active": true, "kinetic_energy": "O 96%"}, {"frequency_cm-1": 256, "symmetry": "B3u (∥ a)", "relative_intensity": 16, "raman_active": false, "kinetic_energy": "O 76%"}, {"frequency_cm-1": 263, "symmetry": "B2u (∥ b)", "relative_intensity": 85, "raman_active": false, "kinetic_energy": "La 50%, O 39%"}, {"frequency_cm-1": 270, "symmetry": "B3g", "relative_intensity": null, "raman_active": true, "kinetic_energy": "O 99%"}, {"frequency_cm-1": 272, "symmetry": "B1u (∥ c)", "relative_intensity": 16, "raman_active": false, "kinetic_energy": "O 94%"}, {"frequency_cm-1": 287, "symmetry": "Au", "relative_intensity": null, "raman_active": false, "kinetic_energy": "O 67%, Ta 20%"}, {"frequency_cm-1": 291, "symmetry": "Ag", "relative_intensity": null, "raman_active": true, "kinetic_energy": "O 81%, La 19%"}, {"frequency_cm-1": 297, "symmetry": "B3u (∥ a)", "relative_intensity": 64, "raman_active": false, "kinetic_energy": "O 77%"}, {"frequency_cm-1": 306, "symmetry": "B1u (∥ c)", "relative_intensity": 72, "raman_active": false, "kinetic_energy": "O 93%"}, {"frequency_cm-1": 319, "symmetry": "Au", "relative_intensity": null, "raman_active": false, "kinetic_energy": "O 86%"}, {"frequency_cm-1": 329, "symmetry": "B3g", "relative_intensity": null, "raman_active": true, "kinetic_energy": "O 99%"}, {"frequency_cm-1": 330, "symmetry": "B2u (∥ b)", "relative_intensity": 37, "raman_active": false, "kinetic_energy": "O 61%, Ta 33%"}, {"frequency_cm-1": 331, "symmetry": "B3u (∥ a)", "relative_intensity": 64, "raman_active": false, "kinetic_energy": "O 92%"}, {"frequency_cm-1": 370, "symmetry": "Ag", "relative_intensity": null, "raman_active": true, "kinetic_energy": "O 100%"}, {"frequency_cm-1": 372, "symmetry": "B2g", "relative_intensity": null, "raman_active": true, "kinetic_energy": "O 100%"}, {"frequency_cm-1": 372, "symmetry": "B3g", "relative_intensity": null, "raman_active": true, "kinetic_energy": "O 100%"}, {"frequency_cm-1": 374, "symmetry": "B1g", "relative_intensity": null, "raman_active": true, "kinetic_energy": "O 97%"}, {"frequency_cm-1": 404, "symmetry": "B2u (∥ b)", "relative_intensity": 46, "raman_active": false, "kinetic_energy": "O 88%"}, {"frequency_cm-1": 422, "symmetry": "Ag", "relative_intensity": null, "raman_active": true, "kinetic_energy": "O 100%"}, {"frequency_cm-1": 424, "symmetry": "B1g", "relative_intensity": null, "raman_active": true, "kinetic_energy": "O 100%"}, {"frequency_cm-1": 429, "symmetry": "B3u (∥ a)", "relative_intensity": 10, "raman_active": false, "kinetic_energy": "O 89%"}, {"frequency_cm-1": 445, "symmetry": "B3g", "relative_intensity": null, "raman_active": true, "kinetic_energy": "O 98%"}, {"frequency_cm-1": 452, "symmetry": "B3u (∥ a)", "relative_intensity": 11, "raman_active": false, "kinetic_energy": "O 99%"}, {"frequency_cm-1": 455, "symmetry": "B1u (∥ c)", "relative_intensity": 25, "raman_active": false, "kinetic_energy": "O 94%", "motion": "stretches Ta–O"}, {"frequency_cm-1": 462, "symmetry": "B1g", "relative_intensity": null, "raman_active": true, "kinetic_energy": "O 100%"}, {"frequency_cm-1": 462, "symmetry": "B2u (∥ b)", "relative_intensity": 7, "raman_active": false, "kinetic_energy": "O 97%"}, {"frequency_cm-1": 511, "symmetry": "Au", "relative_intensity": null, "raman_active": false, "kinetic_energy": "O 98%", "motion": "stretches Ta–O"}, {"frequency_cm-1": 524, "symmetry": "Ag", "relative_intensity": null, "raman_active": true, "kinetic_energy": "O 100%"}, {"frequency_cm-1": 556, "symmetry": "B2u (∥ b)", "relative_intensity": 28, "raman_active": false, "kinetic_energy": "O 95%"}, {"frequency_cm-1": 565, "symmetry": "B2g", "relative_intensity": null, "raman_active": true, "kinetic_energy": "O 100%", "motion": "stretches Ta–O"}, {"frequency_cm-1": 566, "symmetry": "B3u (∥ a)", "relative_intensity": 28, "raman_active": false, "kinetic_energy": "O 99%"}, {"frequency_cm-1": 609, "symmetry": "B1u (∥ c)", "relative_intensity": 25, "raman_active": false, "kinetic_energy": "O 100%", "motion": "stretches Ta–O"}, {"frequency_cm-1": 613, "symmetry": "B3g", "relative_intensity": null, "raman_active": true, "kinetic_energy": "O 100%", "motion": "stretches Ta–O"}, {"frequency_cm-1": 647, "symmetry": "B1g", "relative_intensity": null, "raman_active": true, "kinetic_energy": "O 100%", "motion": "stretches Ta–O"}, {"frequency_cm-1": 744, "symmetry": "Ag", "relative_intensity": null, "raman_active": true, "kinetic_energy": "O 100%", "motion": "stretches Ta–O"}, {"frequency_cm-1": 851, "symmetry": "B3g", "relative_intensity": null, "raman_active": true, "kinetic_energy": "O 100%", "motion": "stretches Ta–O"}]}}, "ground_state": {"method": "r²SCAN", "program": "dft", "energy_above_hull_meV_per_atom": 79, "magnetic_order": "none"}, "notes_on_the_results": {"notes": ["The second strongest line, at 263 cm⁻¹, is 85% as strong as the strongest, so a small error could make them change places. No line or strength counts as a value, since the structure is unstable.", "The Born charges, as means over directions and each element's atoms, are 4.21 for La, 3.96 for Y, 7.02 for Ta and −2.77 for O. A line's dipole needn't follow from the mean Born charges, since their principal values run from −5.04 to −1.56 for O.", "An imaginary frequency means that in r²SCAN the crystal would distort along that vibration. Moving the atoms along the vibration at 119i cm⁻¹ would lower the space group to C222_1."]}, "run_times": {"this_property": ["r²SCAN DFPT Γ-point phonons, permittivity and Born charges with their ground state (22 atoms, 36 k-points, further k-points of its own for the field's response): 38 s on 16 vCPUs (AMD EPYC)."]}}